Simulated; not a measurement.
{"what": "One Ar atom of 25 eV hits β-Si₃N₄(0001) with 6.0 OH and 6.0 NH per nm², along the normal, as an ion from a plasma would", "aimed_at": "point 1 of an evenly scattered sequence", "series": "Other records change one of the energy, the projectile, the angle, the aim and the surface.", "method": "Born–Oppenheimer dynamics on r²SCAN forces from plane-wave PAW DFT in VASP, at a cutoff of 400 eV, with the PAW files Si_GW, N_GW_new, H_GW, O_GW_new and Ar_GW, the Γ point, Gaussian smearing of 0.08 eV and no dipole correction. Our script moved the atoms by velocity Verlet, with a varying time step. The slab was relaxed in r²SCAN, to forces of 0.04 eV/Å, and starts at rest, with no thermal or zero-point motion. The Ar arrives as a neutral atom with 25 eV far from the surface, and stands for an ion that has been neutralised on its way in. The atoms at the slab's back are on weak springs, with friction and a mass of at least 16 daltons, so that they take up the shock as a deep solid would. Atoms over 4.9 Å to the side of the first contact have a weaker friction, which takes up what would have spread sideways, unless the projectile has touched them or they're off their sites. Spin-polarised states are tried as atoms come loose. They're also tried every 70 steps while a bond is broken. If a trial's state is lower, and the atom or group that gains the moment is loose, that gets the difference back as motion, having been pulled back by too high a state. Otherwise the difference is lost. Whatever comes clear of the slab is taken out of the cell, and its energy is corrected for the rest of its way by calculating it and the slab apart. The run ends 60 fs after the last atom had 1 eV or was on its way out, or at a limit of time or steps. It goes on for up to 510 fs after the hardest collision while a halogen, or a projectile heavier than He, is driven in and most of the energy is potential, since it may then rebound. If a bond has changed, an atom other than H is over 2 Å from its place, or the slab has gained or lost an atom, it's then relaxed with its back held, which is a sudden quench.", "surface": "The slab was cut from the bulk crystal, with five atomic planes. Its lowest layers are held at the bulk's places, and their cut bonds are capped with H. Its top was annealed with the learned potential PET-MAD-S 1.6, and r²SCAN+rVV10 then chose among several forms. The crystal's own narrow channels run straight through the slab, to its held back. Its lowest empty level lies at its back. The cell is Si₄₅N₆₀O₉H₃₆, over 150 Å², and 8.3 Å thick. Here only 60 atoms count as its back, and the rest are free.", "known_errors": "This is one trajectory, and no yield or mean. The first collision changes smoothly with the aim and the energy, but what leaves and what damage stays can change wholly with a shift of a few tenths of an Å, as a real surface's vibrations would bring. The surface is undamaged, where one under a plasma is soon disordered. The electrons stay in their ground state, so an ion's neutralisation energy and any heating of the electrons are left out. Along the part of its path that lies no more than 1 Å outside the slab, Lindhard and Scharff's formula puts the projectile's loss to them at 1.3 eV (5% of its energy), which is only a rough guide for so slow an atom, and ignores the slab's gap, which should lessen it. The usual cells' sizes and frictions were tested with the learned potential NEP89 and a ZBL repulsion, on 780 impacts of Ar at 25 to 75 eV on 13 surfaces, against cells of about 800 to 1,500 atoms, which for the amorphous ones were wider but no deeper. The projectile's fate was the same in 97%, and the energy that it kept differed by a mean 0.4% of the impact's. Where either cell lost an atom off its top, both lost as many in about 70%. The counts of broken bonds differed by 28% of their mean. This sort of impact hasn't been checked against measurements.", "depths": "Depths count down from the host's top, which is the highest atom of its own elements in the slab at rest, outside any loose molecule, and are negative above that. Bonds are judged by distance.", "first_atoms_near_the_line_of_flight_in_r²SCAN": [{"atom": "H", "depth_Å": -1.09, "off_the_line_by_Å": 1.51, "bonded_to": "1 O", "its_shortest_bond_Å": 0.98, "Bader_charge_e": 0.69}, {"atom": "H", "depth_Å": -0.49, "off_the_line_by_Å": 0.44, "bonded_to": "1 N", "its_shortest_bond_Å": 1.03, "Bader_charge_e": 0.5}, {"atom": "N", "depth_Å": 0.17, "off_the_line_by_Å": 0.45, "bonded_to": "2 Si and 1 H", "its_shortest_bond_Å": 1.03, "Bader_charge_e": -2.03}, {"atom": "Si", "depth_Å": 1.58, "off_the_line_by_Å": 0.71, "bonded_to": "4 N", "its_shortest_bond_Å": 1.72, "Bader_charge_e": 3.08}], "outcome_in_r²SCAN": "The Ar is reflected, and keeps 4.60 eV (18.4% of its energy). Nothing else leaves within 277 fs. No bond is left broken or new.", "the_trajectory_in_r²SCAN": {"fs": 277, "steps": 312, "the_projectile's_greatest_depth_Å": -0.06, "its_closest_approaches_Å": {"H": 1.6, "N": 1.77, "O": 2.42, "Si": 2.43}, "what_came_clear": [{"what": "Ar", "through": "the top", "clear_after_fs": 180, "kinetic_energy_far_away_eV": 4.6, "degrees_from_the_normal": 18, "turned_by_degrees": 162, "cost_of_the_rest_of_its_way_when_taken_out_eV": 0.02}], "greatest_kinetic_energy_of_one_of_the_slab's_atoms_eV": {"Si": {"in_the_trajectory": 1.33, "from_a_head-on_collision_of_two_free_atoms": 24.24}, "N": {"in_the_trajectory": 7.57, "from_a_head-on_collision_of_two_free_atoms": 19.22}, "H": {"in_the_trajectory": 2.25, "from_a_head-on_collision_of_two_free_atoms": 2.4}, "O": {"in_the_trajectory": 0.9, "from_a_head-on_collision_of_two_free_atoms": 20.42}}, "where_the_energy_is_at_the_end_eV": {"the_motion_of_all_that_left": 4.6, "the_motion_of_all_that_stayed": 4.25, "potential_energy": 5.17, "taken_up_by_friction": 11.39, "lost_by_the_total's_error": -0.42}, "some_steps": {"columns": ["fs", "the projectile's depth, Å", "its kinetic energy, eV", "its nearest atom, Å", "the slab's kinetic energy, eV", "the potential energy, eV"], "rows": [[1.2, -3.66, 25.03, "H 2.98", 0.0, -0.03], [7.1, -3.01, 24.92, "H 2.44", 0.0, 0.07], [13.0, -2.36, 23.95, "H 1.95", 0.02, 1.02], [19.0, -1.74, 19.3, "H 1.60", 0.79, 4.9], [24.9, -1.24, 10.76, "N 1.78", 4.35, 9.9], [26.6, -1.13, 8.64, "N 1.78", 5.83, 10.55], [39.9, -0.54, 3.12, "N 2.51", 8.54, 13.33], [59.6, -0.07, 1.01, "H 1.90", 6.59, 16.05], [94.0, -0.7, 3.51, "H 2.02", 5.62, 12.81], [122.6, -1.75, 4.23, "H 2.21", 8.31, 8.21], [149.9, -2.93, 4.58, "H 2.87", 7.47, 7.19], [177.1, -4.15, 4.62, "H 3.54", 6.85, 6.32], [217.4, null, null, null, 5.76, 5.52], [258.2, null, null, null, 4.53, 5.39]]}}, "the_hardest_collision": {"about": "The step with the greatest force on the projectile, before anything had left. Its potential energy counts from the slab at rest and the projectile far away, and is a single point in each method on r²SCAN's structures.", "fs": 24.9, "depth_Å": -1.24, "nearest_atom": "N", "distance_Å": 1.78, "r²SCAN_force_eV_per_Å": 20.3, "the_projectile's_kinetic_energy_eV": 10.76, "potential_energy_eV": {"r²SCAN": 9.9, "r²SCAN+rVV10": 9.71, "PBEsol": 9.22, "RPBE": 10.42, "HSE06": 9.9}, "the_methods'_spread": "1.20 eV, which is 5% of the impact's energy"}, "starting_structure": {"about": "36 atoms at and beneath the first contact, relaxed in r²SCAN. All places are in Cartesian Å, with x and y from the aim, and z from the host's top. The line of flight crosses x = y = 0 at z = 3.18.", "cell": [[-6.579, 11.395, 0.0], [-13.158, 0.0, 0.0], [0.0, 0.0, 22.3]], "r²SCAN_gap_on_these_k-points_eV": 4.85, "atoms": ["O -0.54 2.28 1.19", "O 1.75 -1.82 1.19", "O -2.41 -1.58 1.19", "H -0.73 1.32 1.09", "H 2.67 -1.50 1.09", "H -3.16 -0.94 1.09", "H 3.42 2.85 1.09", "H -3.90 2.30 1.09", "H 0.35 -0.26 0.49", "H 1.50 2.72 0.49", "H 3.51 0.23 0.49", "N -0.40 -2.90 0.00", "Si -1.44 -1.54 -0.13", "Si 1.30 -2.68 -0.12", "Si -1.06 3.11 -0.13", "Si -1.06 -4.48 -0.13", "N 3.81 -0.49 -0.17", "N 1.98 3.34 -0.17", "N -2.77 3.31 -0.17", "N -4.60 -0.46 -0.17", "N 1.98 -4.26 -0.17", "N -0.42 -0.16 -0.17", "N 1.79 0.90 -1.47", "Si 0.07 0.70 -1.58", "Si 2.82 -0.50 -1.58", "Si 2.48 2.48 -1.58", "Si -4.10 -1.32 -1.58", "N -0.65 2.27 -1.59", "N 1.82 -1.91 -1.59", "N -2.38 -1.48 -1.59", "N -0.40 -2.90 -3.02", "N -0.41 -0.11 -3.04", "Si -1.44 -1.51 -3.05", "Si 1.32 -2.70 -3.05", "Si -1.09 3.10 -3.05", "Si 0.08 0.68 -4.50"]}, "run_times": ["r²SCAN relaxation in VASP (150 atoms): 585 s on 32 vCPUs (AMD EPYC).", "single points of a free atom or molecule in VASP, in several spin states (r²SCAN) (1 atoms): 32 s on 16 vCPUs (AMD EPYC).", "a leg of a r²SCAN trajectory in VASP, 2 runs (151 atoms): 5,311 to 7,264 s each on 32 vCPUs (AMD EPYC).", "single points in VASP (r²SCAN, r²SCAN+rVV10, PBEsol, RPBE), 2 runs (150 to 151 atoms): 184 to 335 s each on 32 vCPUs (AMD EPYC).", "single points of a free atom or molecule in VASP, in several spin states (r²SCAN, r²SCAN+rVV10, PBEsol, RPBE) (1 atoms): 54 s on 16 vCPUs (AMD EPYC).", "r²SCAN single point in VASP, with Bader's charges by critic2 (150 atoms): 212 s on 32 vCPUs (Intel Xeon).", "single points in VASP (r²SCAN, HSE06), 2 runs (150 to 151 atoms): 760 to 1,011 s each on 32 vCPUs (AMD EPYC, Intel Xeon).", "single points of a free atom or molecule in VASP, in several spin states (r²SCAN, HSE06) (1 atoms): 52 s on 16 vCPUs (AMD EPYC)."]}